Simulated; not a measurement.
{"formula": "Mo3OsBe8", "space_group": "P3m1", "property": "Bader charges", "method": {"name": "r²SCAN, with Bader's analysis of the density", "program": "our DFT code", "known_error": "In our tests on over 100 crystals, our DFT code's and VASP's mean charges of an element differed by 0.01 e in the median, and by about 0.3 e at most, in perchlorates, where our DFT code's match a calculation with all the electrons."}, "notes": ["Sites are numbered by element in the order of the structure's list, and are given only where an element's atoms differ by 0.05 e or more.", "A Bader charge is not an oxidation state: in a salt it's usually smaller, and in an alloy it also counts how the atoms share the space.", "Our own script averages the atoms' charges, and gives any maximum of the density on a bond between two like atoms of a non-metal or metalloid to those atoms.", "Electrons between the atoms, as in an electride, count as an atom's unless the density has a maximum there.", "The values leave out spin–orbit coupling."], "caution": "Some of these results are doubtful; see the notes after them.", "values": {"mean_charges_e": {"Mo": -0.42, "Os": -3.44, "Be": null}, "charges_of_unlike_sites_e": {"Mo1": -0.27, "Mo2": -0.51, "Mo3": -0.47}, "mean_basin_volumes_Å3": {"Mo": 16.9, "Os": 26.7, "Be": 4.5}, "electrons_outside_the_atoms_per_formula_unit": null}, "structure": {"cell": {"a": 4.402, "c": 7.215}, "sites": [["Mo", "1a", 0, 0, 0], ["Mo", "1a", 0, 0, 0.3739], ["Mo", "1b", "1/3", "2/3", 0.5015], ["Os", "1b", "1/3", "2/3", 0.8738], ["Be", "1c", "2/3", "1/3", 0.4417], ["Be", "1c", "2/3", "1/3", 0.9385], ["Be", "3d", 0.4974, 0.5026, 0.1856], ["Be", "3d", 0.836, 0.164, 0.6912]], "relaxed_in": "r²SCAN", "starting_structure": "a guess, made by putting other elements into another crystal's structure, and relaxing or resizing it with learned potentials"}, "ground_state": {"method": "r²SCAN", "program": "our DFT code", "energy_above_hull_meV_per_atom": 0, "magnetic_order": "none"}, "notes_on_the_results": {"notes": ["The density has maxima away from the nuclei, whose 2.06 electrons per formula unit belong to no atom.", "Some are so faint that a small change of the density could remove them. Be has +0.84 e with them and about +0.59 without, so its charge is not settled.", "The basins leave out 6% of the cell, where the density is under 0.001 electrons per bohr³ or belongs to no atom."]}, "run_times": {"this_property": ["Our DFT code, r²SCAN single point with Bader charges (12 atoms, 847 k-points): 64 s on 4 vCPUs (AMD EPYC)."]}}